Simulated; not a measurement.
{"film": "amorphous In₂O₃", "defect": "an oxygen vacancy", "series": "Oxygen vacancies in amorphous In₂O₃, from site to site", "method": "Plane-wave PAW DFT in our DFT code, at the one k-point (¼, ¼, ¼) and at the film's own fixed lattice. r²SCAN found the structures, with the middle of a smooth cutoff at 330 eV in the searches and then at 540 eV. HSE06, DD-PBE0 and HISS are single points at those structures, at 510 eV. DD-PBE0 has 1/ε∞ = 0.243 of exact exchange, by the film's calculated ε∞, and HISS is a double range-separated hybrid. An even number of electrons was relaxed without spin, and then tested for a lower magnetic state in r²SCAN, but in the hybrids only at saddles with a narrow gap. \"HSE06, relaxed\" is no single point, but has each structure converged again in HSE06. At each charge DFT relaxed starting structures about the site, and for a full shell that stayed there a learned potential proposed more. The lowest form at the site was taken, which needn't be the lowest in the cell. Where hops were searched, it then settled, step by step, into any lower minimum that it reaches with its electrons kept, either over less than 0.2 eV or, if that minimum is no hop away, by a way no higher than its lowest hop. Values are for the settled form unless they say otherwise. A vacancy lies at that O site of the perfect film which is left over when all O are matched to those by the least movement, so it can move while trapped electrons stay on some of the same metals. An ionised one often settles at another site, and its main level then includes that move. Annealing, which wasn't done, would let an ionised one find lower sites and the glass close up further about it, and so raise its levels. A hop moves an O or H by over 1.5 Å to another site, or changes what an H is bonded to. It keeps any trapped electrons at every minimum and saddle on its way, and in r²SCAN has a barrier back of at least 0.15 eV. Its barrier is r²SCAN's highest saddle over the start, with no zero-point energy or correction for images. Where it has several, those within 0.1 eV of that one were tested too, and some lower ones, as where its prefactor is large. Its rate adds the waiting time over any of them that lengthens the wait by a quarter or more in some method. An untested one may still be the slowest. A rate is along that one way, and counts no time in any minimum but the start. A hop's end may fall further. A single hop may be undone, so these aren't the activation energies of diffusion. Climbing-image nudged elastic bands (NEBs) ran towards the likeliest neighbouring minima. A saddle was sought at each hump, and any that converged was relaxed down both sides, until saddles, or NEBs with no hump, joined the two ends, or a few rounds had run. The lowest hops found are given, with each sort of end in turn. Rates are from harmonic transition-state theory with quantum modes and no thermal expansion, times Skodje and Truhlar's tunnelling factor for a parabolic barrier. A prefactor is one saddle's rate divided by exp(−barrier/kT), so it includes the zero-point energy, which the barrier leaves out. Every method's rate has r²SCAN's prefactor, in which any other mode within 15 cm⁻¹ of zero counts as 15. The modes are the whole cell's, at the lower cutoff. Structures and charges are r²SCAN's. In, Ga and Zn count as bonded to O within 2.65, 2.35 and 2.5 Å, and to H within 2.45, 2.2 and 2.25. A bond to O is broken or made if it passes that by 0.15 Å on both sides. Coordinates are in Å from the O, the vacant site, the H or the middle of two H.", "film's_making": "The film is modelled by 7 cubic, periodic and stoichiometric cells of 180 atoms, with no surface and no hydrogen of their own. A learned potential cooled each from a melt, at 30 K/ps from 1,900 to 700 K, at no pressure. Most compositions were cooled more slowly, but those like this one then tend to crystallise. 5 more of this film's cells were dropped for beginning to crystallise. r²SCAN relaxed the cells to zero pressure, though a cube keeps a shear stress of about 1 GPa, and aged them: it put a vacancy (neutral, and +2) or a proton at each O, or a hydride beside each metal atom, relaxed, undid that and relaxed again, and kept any form that was over 0.04 eV lower with no O–O or metal–metal bond. A wider search can still find lower ones. A sputtered or ALD film isn't made so, and its structure may differ.", "known_errors": "At 34 sites r²SCAN's search was repeated with twice the effort and another seed. Of their 50 lowest barriers, 37 stayed within 0.05 eV. The rest moved by a median of 24%, and three several-fold, mostly as the defect began in another form. At the full cutoff and with opposite finite differences, 12 hops' r²SCAN prefactors moved by 0.08 of a decade (root mean square; 20%), but the harmonic approximation itself wasn't tested. Converged again in cells eight times as large, in r²SCAN at the lower cutoff, 61 barriers moved by 0.10 eV (root mean square; 12% of their mean), and most where the defect rearranges the film widely. Nine more had saddles whose filled level lay over r²SCAN's conduction edge or within 0.3 eV of it, and at least four of those ionised. Even with their electrons kept at the defect, the nine fell by 25% on average (17% in HSE06 at those structures), and two by over 75%. At the same structures, 31 r²SCAN barriers differed in VASP by 0.05 eV (root mean square; 6%). Against the RPA at the same structures, 36 barriers of defects with H were on average 12% lower in r²SCAN, and 7 to 8% in HSE06 and DD-PBE0, while HISS's scattered by 12%. For 24 of bare vacancies, the root mean square difference was 5% in HSE06 and DD-PBE0, 10% in r²SCAN and 14% in HISS. ", "lab_check": "We found no measured barrier or rate that is known to be this defect's, so these values are unchecked. Models of films' anneals and transistors' drift that were built on like calculations have missed their tests against measurements.", "cell": {"atoms": "In72 O108", "side_Å": 13.55, "film's_density_g/cm³": 6.77}, "site": "cell 2, site 110 (In3), an O that was chosen at random, apart from its cell's others", "charges": [{"charge": "+2", "start": {"vacant_O_site_in_the_perfect_film": {"its_metals_(and_how_many_O_each_has)": "In at 2.03 Å (6 O), In at 2.05 Å (5 O), In at 2.07 Å (5 O)", "Bader_charge_e": -1.29, "electron's_potential_energy_over_the_mean_at_O_eV": 0.04}}, "search": "12 relaxations at neighbouring places, 21 NEBs and 24 saddles", "hops": [{"hop": "the vacancy moves", "saddles_on_the_way": 2, "film's_change": {"furthest_move": "O by 1.57 Å", "move_over_0.5_Å": "17 O and 6 In", "bonds_broken": "13 In–O", "bonds_made": "15 In–O"}, "saddle": {"its_unstable_mode_moves_most": "O", "moving_O's_metals": "In at 2.04 Å (4 O), In at 2.12 Å (5 O)", "atoms_within_3.5_Å_of_the_moving_O_xyz": "O 0.00 0.00 0.00; In -0.91 -1.65 -0.77; In 1.08 0.54 -1.74; O 2.17 0.43 1.60; O 0.35 -1.44 -2.46; In 1.26 2.31 1.28; O 1.42 2.45 -0.80; O -2.74 -0.64 -0.86; In 0.70 -0.58 2.94; In -1.43 2.65 -0.76; O 0.23 1.51 3.07; O -0.67 3.21 1.05", "imaginary_wavenumber_cm⁻¹": 62}, "end": {"metals_about_the_emptied_site": "In3"}, "end_over_the_start_eV": {"r²SCAN": -0.17, "HSE06": -0.17, "DD-PBE0": -0.17, "HISS": -0.2, "HSE06, relaxed": -0.11}, "barrier_eV": {"r²SCAN": 0.91, "HSE06": 0.94, "DD-PBE0": 0.94, "HISS": 0.97, "HSE06, relaxed": 0.98}, "barrier's_range_across_methods": {"eV": 0.07, "percent_of_their_mean": 8}, "zero-point_change_eV": -0.02, "rates": {"100 °C": {"prefactor_THz": 10.0, "log10_of_the_rate_per_second": {"r²SCAN": 0.7, "HSE06": 0.4, "DD-PBE0": 0.3, "HISS": -0.1, "HSE06, relaxed": -0.3}, "range_in_decades": 1.0}, "250 °C": {"prefactor_THz": 10.0, "log10_of_the_rate_per_second": {"r²SCAN": 4.2, "HSE06": 4.0, "DD-PBE0": 3.9, "HISS": 3.7, "HSE06, relaxed": 3.5}, "range_in_decades": 0.7}, "400 °C": {"prefactor_THz": 9.9, "log10_of_the_rate_per_second": {"r²SCAN": 6.2, "HSE06": 6.0, "DD-PBE0": 6.0, "HISS": 5.7, "HSE06, relaxed": 5.6}, "range_in_decades": 0.5}}}, {"hop": "the vacancy moves", "saddles_on_the_way": 5, "film's_change": {"furthest_move": "O by 2.69 Å", "move_over_0.5_Å": "24 O and 14 In", "bonds_broken": "20 In–O", "bonds_made": "19 In–O"}, "saddle": {"its_unstable_mode_moves_most": "O", "moving_O's_metals": "In at 2.20 Å (5 O), In at 2.29 Å (6 O), In at 2.32 Å (7 O)", "atoms_within_3.5_Å_of_the_moving_O_xyz": "O 0.00 0.00 0.00; In 0.77 -2.06 -0.07; In -1.33 1.75 -0.64; In -0.22 0.36 2.28; O -0.52 2.38 1.37; In 1.37 0.38 -2.42; O 0.72 -1.92 1.96; O -2.59 -0.03 -1.28; O 0.74 -1.63 -2.27; O -0.60 1.01 -2.74; In -1.30 -1.08 -2.47; In -2.65 -1.40 0.48; O -2.34 -0.01 2.10; O 1.82 0.64 2.88; O -1.95 -2.67 -1.11", "imaginary_wavenumber_cm⁻¹": 88}, "end": {"metals_about_the_emptied_site": "In5"}, "end_over_the_start_eV": {"r²SCAN": -0.57, "HSE06": -0.76, "DD-PBE0": -0.75, "HISS": -1.03, "HSE06, relaxed": -0.76}, "barrier_eV": {"r²SCAN": 0.91, "HSE06": 0.99, "DD-PBE0": 0.99, "HISS": 1.08, "HSE06, relaxed": 1.04}, "barrier's_range_across_methods": {"eV": 0.17, "percent_of_their_mean": 16}, "zero-point_change_eV": -0.02, "rates": {"100 °C": {"prefactor_THz": 4.7, "log10_of_the_rate_per_second": {"r²SCAN": 0.3, "HSE06": -0.7, "DD-PBE0": -0.7, "HISS": -1.9, "HSE06, relaxed": -1.3}, "range_in_decades": 2.2}, "250 °C": {"prefactor_THz": 4.5, "log10_of_the_rate_per_second": {"r²SCAN": 3.9, "HSE06": 3.1, "DD-PBE0": 3.1, "HISS": 2.3, "HSE06, relaxed": 2.7}, "range_in_decades": 1.6}, "400 °C": {"prefactor_THz": 4.4, "log10_of_the_rate_per_second": {"r²SCAN": 5.8, "HSE06": 5.2, "DD-PBE0": 5.2, "HISS": 4.6, "HSE06, relaxed": 4.9}, "range_in_decades": 1.2}}}, {"hop": "the vacancy moves", "saddles_on_the_way": 3, "film's_change": {"furthest_move": "O by 1.87 Å", "move_over_0.5_Å": "16 O and 7 In", "bonds_broken": "12 In–O", "bonds_made": "13 In–O"}, "saddle": {"its_unstable_mode_moves_most": "O", "moving_O's_metals": "In at 2.10 Å (5 O), In at 2.17 Å (5 O), In at 2.57 Å (6 O)", "atoms_within_3.5_Å_of_the_moving_O_xyz": "O 0.00 0.00 0.00; In -0.65 -0.45 1.95; In 2.05 -0.27 -0.65; In -0.23 2.56 0.14; O -1.66 1.26 -1.51; In -2.08 -0.82 -1.56; O -1.05 1.73 1.93; O 2.46 -0.96 1.31; In -0.10 1.19 -2.91; O 1.74 -2.00 -1.74; O 1.92 0.90 -2.58; O 0.40 2.96 -1.75; O 0.84 0.15 3.38", "imaginary_wavenumber_cm⁻¹": 127}, "end": {"metals_about_the_emptied_site": "In4"}, "end_over_the_start_eV": {"r²SCAN": 0.75, "HSE06": 0.63, "DD-PBE0": 0.64, "HISS": 0.52}, "barrier_eV": {"r²SCAN": 1.11, "HSE06": 1.05, "DD-PBE0": 1.06, "HISS": 1.0, "HSE06, relaxed": 1.1}, "barrier's_range_across_methods": {"eV": 0.11, "percent_of_their_mean": 10}, "zero-point_change_eV": 0.0, "rates": {"100 °C": {"prefactor_THz": 10.0, "log10_of_the_rate_per_second": {"r²SCAN": -2.0, "HSE06": -1.2, "DD-PBE0": -1.3, "HISS": -0.5, "HSE06, relaxed": -1.8}, "range_in_decades": 1.5}, "250 °C": {"prefactor_THz": 12.0, "log10_of_the_rate_per_second": {"r²SCAN": 2.4, "HSE06": 2.9, "DD-PBE0": 2.9, "HISS": 3.4, "HSE06, relaxed": 2.5}, "range_in_decades": 1.1}, "400 °C": {"prefactor_THz": 12.0, "log10_of_the_rate_per_second": {"r²SCAN": 4.8, "HSE06": 5.2, "DD-PBE0": 5.2, "HISS": 5.6, "HSE06, relaxed": 4.9}, "range_in_decades": 0.8}}, "notes": ["At the end, relaxing in HSE06 led to another structure, with a move of 1.0 Å, so that has no value."]}]}, {"charge": "0", "start": {"vacant_O_site_in_the_perfect_film": {"its_metals_(and_how_many_O_each_has)": "In at 2.03 Å (6 O), In at 2.05 Å (5 O), In at 2.07 Å (5 O)", "Bader_charge_e": -1.29, "electron's_potential_energy_over_the_mean_at_O_eV": 0.04}, "trapped_electrons": {"of_the_highest_filled_level": "In with 4 O has 23% (and gains 0.67 e), In with 5 O has 15% (and gains 0.46 e)", "closest_of_those_metals": "In–In at 3.04 Å, against 3.85 in the perfect film"}}, "search": "13 relaxations at neighbouring places, 16 NEBs and 15 saddles", "ionising": "It can give electrons to the conduction band. In r²SCAN the lowest such way found has its top 0.34 eV over the start. That is only an upper bound, and has no rate, since the band lies well over its true edge at this k-point. That way is lower than any hop that was found at this charge, so in r²SCAN it would probably ionise first.", "hops": [{"hop": "the vacancy moves", "saddles_on_the_way": 1, "film's_change": {"furthest_move": "O by 2.99 Å", "move_over_0.5_Å": "8 O and 4 In", "bonds_broken": "8 In–O", "bonds_made": "5 In–O"}, "saddle": {"its_unstable_mode_moves_most": "O", "moving_O's_metals": "In at 2.11 Å (3 O), In at 2.14 Å (4 O), In at 2.31 Å (6 O)", "atoms_within_3.5_Å_of_the_moving_O_xyz": "O 0.00 0.00 0.00; In -1.57 0.84 -1.13; In 0.62 -1.04 -1.76; In 2.12 0.83 0.38; O 2.51 -0.79 -0.94; O 1.12 2.06 1.79; O -0.94 2.79 -0.46; In -0.26 0.81 3.07; O 2.08 2.00 -1.44; O 0.10 -3.04 -1.47", "imaginary_wavenumber_cm⁻¹": 36}, "end": {"trapped_electrons": {"of_the_highest_filled_level": "In with 3 O has 21% (and gains 0.71 e), In with 4 O has 11% (and gains 0.39 e)", "closest_of_those_metals": "In–In at 2.98 Å, against 3.65 in the perfect film"}, "metals_about_the_emptied_site": "In4"}, "end_over_the_start_eV": {"r²SCAN": 1.64, "HSE06": 1.63, "DD-PBE0": 1.64, "HISS": 1.7}, "barrier_eV": {"r²SCAN": 2.73, "HSE06": 2.76, "DD-PBE0": 2.77, "HISS": 2.94, "HSE06, relaxed": 2.76}, "barrier's_range_across_methods": {"eV": 0.21, "percent_of_their_mean": 7}, "zero-point_change_eV": -0.01, "rates": {"100 °C": {"prefactor_THz": 19.0, "log10_of_the_rate_per_second": {"HSE06": -23.9, "DD-PBE0": -24.1, "HISS": -26.4, "HSE06, relaxed": -24.0}, "range_in_decades": 2.5}, "250 °C": {"prefactor_THz": 19.0, "log10_of_the_rate_per_second": {"HSE06": -13.3, "DD-PBE0": -13.4, "HISS": -15.0, "HSE06, relaxed": -13.3}, "range_in_decades": 1.8}, "400 °C": {"prefactor_THz": 19.0, "log10_of_the_rate_per_second": {"HSE06": -7.3, "DD-PBE0": -7.4, "HISS": -8.7, "HSE06, relaxed": -7.4}, "range_in_decades": 1.4}}, "notes": ["At the saddle, in r²SCAN, the highest filled level lies over the conduction edge or within 0.3 eV of it, so in a larger cell the band may take its electrons.", "At the end, relaxing in HSE06 led to another structure, with a move of 1.0 Å, so that has no value."]}]}], "note_on_the_runs": "A run of rough relaxations has up to four, with the time of all and the steps of the longest.", "run_times": ["rough r²SCAN relaxations of a search, in our DFT code, 7 runs (179 atoms): 165 to 487 s each on 8 vCPUs (AMD EPYC).", "rough r²SCAN bands, with their saddles and descents, in our DFT code, 37 runs (179 atoms): 158 to 2,746 s each on 8 vCPUs (AMD EPYC).", "r²SCAN saddle search and single point, in our DFT code, 4 runs (179 atoms): 363 to 417 s each on 8 vCPUs (AMD EPYC).", "single points in HSE06, DD-PBE0, HISS, with the search for lower states, in our DFT code, 8 runs (179 atoms): 36 to 120 s each on one H200.", "HSE06 saddle search and single point, in our DFT code, 4 runs (179 atoms): 38 to 41 s each on one H200.", "r²SCAN relaxation and single point, in our DFT code, 5 runs (179 atoms): 288 to 374 s each on 8 vCPUs (AMD EPYC).", "HSE06 relaxation and single point, in our DFT code, 4 runs (179 atoms): 24 to 29 s each on one H200.", "the whole cell's rough r²SCAN force constants, by finite differences, in our DFT code, 6 runs (179 atoms): 203 to 238 s each on one H200.", "the whole cell's rough r²SCAN force constants, by finite differences, in our DFT code (179 atoms): 217 s on one H100.", "single points in r²SCAN, HSE06, DD-PBE0, HISS, with the search for lower states, in our DFT code, 2 runs (179 atoms): 40 to 47 s each on one H100."]}